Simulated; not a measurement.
{"material": "Im-3m Ta(110) on I4/mmm XeF₂(101)", "family": "metals on semiconductors and insulators", "design": {"substrate": "XeF2", "film": "Ta", "fit": 1}, "method": "Our DFT code. r²SCAN+rVV10 with PAW at 480 eV and a dipole correction, on two stoichiometric slabs that meet at one interface, in vacuum. A metal's slab is about 12 Å thick, and another's about 18 to 22 Å, or less in the densest crystals. The learned potential PET-MAD, with D3, thins the strained film, relaxes each slab's far face, and searches the placings of a few stored endings. It moves a magnetic metal, and some other magnets, only as a whole, and those thin as a usual metal does. For up to three pairs of endings, DFT then relaxes up to 6 Å on each side of the interface, with the rest of the film rigid, and the same atoms of each slab alone. The values are those of the pair with the highest work of separation less the cost of its two cuts, which is the potential's less what the bare slabs gain in DFT. Band edges are the unstrained bulk crystals' in HSE06, plus spin–orbit shifts from r²SCAN in VASP where an element is as heavy as Cu (in a magnet, only with Se, Br, Te or I). They are lined up by the atoms' potentials in each slab's middle, and followed to the interface along any field there. Where a metal's carriers enter r²SCAN's own bands, they are read just behind the relaxed atoms. The crystals were relaxed once beforehand in VASP's r²SCAN+rVV10, and PET-MAD ranked their faces.", "check_against_measurements": {"summary": "The barriers were compared with published measurements on 249 pairs, whatever face was measured and with a pair's two barriers related by its measured gap, and were 0.45 eV off for electrons and 0.53 for holes (root mean square), with the largest misses on wide gaps. Their differences between two substrates under one metal beat predicting none, though for electrons only narrowly without the gaps of over 5 eV, but those between two metals on one substrate didn't: they were 0.44 eV off against 0.38, though 70% of those measured at 0.2 eV or more had the right sign. The works were compared with those of 62 pairs, mostly from liquid drops on ceramics or glass and then raised by 28% (the median by which the solid metals' calculated surface energies exceed their liquids' measured surface tensions), and were 0.76 J/m² too high on average, most of all on nitrides, SiC and diamond, and their differences were worse than predicting none (1.04 against 0.54 J/m²). The dipole is unchecked. Where two metals' barriers were calculated to differ by 0.65 eV or more, the measured difference was typically a third of that, so a ranking of metals is the calculation's, and may not hold in real contacts. The 25 electron barriers that were calculated at 0.6 eV or less, with 1.5 eV or more for holes, were 0.5 eV too low on average. About a fifth of the library was added after this comparison: most of its magnets, ordered alloys and semimetals, every crystal of over 24 atoms, and those with Pr, Nd or a noble gas. Eleven electron barriers with those metals, seven of them Cr's, were then 0.77 eV off, or 0.43 without Cr on BN, which was 2.2 eV too low. Three more were stopped unfinished.", "properties": {"electron barrier": {"bar": "missed, with an error in a change of substrate of 0.63 eV, against a bar of 0.40 and 1.31 for predicting no change", "least_change_taken_as_resolved": "0.65 eV"}, "hole barrier": {"bar": "missed, with an error in a change of substrate of 0.80 eV, against a bar of 0.40 and 1.71 for predicting no change", "least_change_taken_as_resolved": "0.8 eV"}}, "failed": {"a barrier's change between two metals on one substrate": "an error of 0.44 eV, against a bar of 0.40 and 0.38 for predicting no change", "work of separation": "an error in a change of 1.04 J/m², against a bar of 0.45 and 0.54 for predicting no change"}}, "known_limit": "Against measurements of liquid metals on crystals with a gap, this method's works of separation did worse than predicting no change. They are those of ideal, clean faces, and can be many times the measured ones, above all on diamond, SiC and nitrides. Our DFT code often warns that a k-mesh, which is shifted off Γ, lacks the crystal's symmetry. For 107 bulk crystals with that warning, the HSE06 gaps were within 0.1 eV of VASP's. Its effect on the slabs is untested.", "no_result": "In the learned potential PET-MAD the two crystals' atoms mix at once, so the search found no abrupt interface.", "run_times": ["HSE06 band edges of a bulk crystal in our DFT code (3 atoms): 7 s on 16 vCPUs (AMD EPYC).", "r²SCAN+rVV10 potentials and edges of a bulk crystal in our DFT code (3 atoms): 5 s on 16 vCPUs (AMD EPYC)."]}